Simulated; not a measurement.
{"series": "Adsorption of the compounds MF6 on α-cristobalite SiO₂(101) with 2.4 OSiMe₃ and 2.4 OH per nm²", "what_changes": "the central atom M", "about": "These values are gathered from the members' own records, and the series may have further members that aren't given here. A pair of members is compared in the methods that have both. The methods disagree on it if two put it in opposite orders, each by more than any stated margin, and it's otherwise too close to tell if one is within that margin. Signs are counted likewise. A percentage is null where the mean size is within the margin. Agreement between methods doesn't show that they're right.", "quantities": [{"quantity": "adsorption energy, in eV", "methods_and_checks": ["Plane-wave PAW DFT, with one adsorbate in a periodic slab's cell. A learned potential proposed the poses, r²SCAN+rVV10 relaxed the best, and the other functionals took its lowest structure, which they relaxed again on metals and left as it was elsewhere, so another form may be lower in them. Each value is for the lowest structure found in which the adsorbate stays whole, counted from the clean slab and the free adsorbate, and is negative for binding. A member that reacted in every start, or in effect in its lowest structure, is missing. Reactions weren't searched for and no barrier was calculated, so a member with no remark on a lower product may be only metastable too. Members can also differ in their cell, as each one's coverage shows, and unlike surfaces in their slab's thickness and in how fully they're ended."], "members": [{"member": "SF6", "note": "0.6 per nm²; no bond to the surface; its class is unchecked against measurements", "r²SCAN+rVV10": -0.25, "rev-vdW-DF2": -0.19, "RPBE-D3": -0.19, "HSE06-D3": -0.2, "ωB97M-V": -0.25}, {"member": "MoF6", "note": "0.6 per nm²; no bond to the surface, reaching below the outermost atoms; its class is unchecked against measurements", "r²SCAN+rVV10": -0.4, "rev-vdW-DF2": -0.23, "RPBE-D3": -0.27, "HSE06-D3": -0.37, "ωB97M-V": -0.35}, {"member": "WF6", "note": "0.6 per nm²; no bond to the surface, reaching below the outermost atoms; its class is unchecked against measurements", "r²SCAN+rVV10": -0.37, "rev-vdW-DF2": -0.2, "RPBE-D3": -0.29, "HSE06-D3": -0.37, "ωB97M-V": -0.35}], "agreement": {"margin": 0.05, "all methods": {"on_each_member's_sign": {"agree": 3, "disagree": 0}, "on_each_pair's_order": {"agree": 0, "disagree": 0, "too_close_to_tell": 3}}, "rev-vdW-DF2 against r²SCAN+rVV10": {"on_each_member's_sign": {"agree": 3, "disagree": 0}, "on_each_pair's_order": {"agree": 0, "disagree": 0, "too_close_to_tell": 3}, "mean_difference": 0.133, "mean_absolute_difference_as_percent_of_the_mean_size": 39.2, "mean_absolute_difference_in_changes_between_members_as_percent_of_their_mean_size": 73.3}, "RPBE-D3 against r²SCAN+rVV10": {"on_each_member's_sign": {"agree": 3, "disagree": 0}, "on_each_pair's_order": {"agree": 2, "disagree": 0, "too_close_to_tell": 1}, "mean_difference": 0.09, "mean_absolute_difference_as_percent_of_the_mean_size": 26.5, "mean_absolute_difference_in_changes_between_members_as_percent_of_their_mean_size": 46.7}, "HSE06-D3 against r²SCAN+rVV10": {"on_each_member's_sign": {"agree": 3, "disagree": 0}, "on_each_pair's_order": {"agree": 2, "disagree": 0, "too_close_to_tell": 1}, "mean_difference": 0.0267, "mean_absolute_difference_as_percent_of_the_mean_size": 7.8, "mean_absolute_difference_in_changes_between_members_as_percent_of_their_mean_size": 33.3}, "ωB97M-V against r²SCAN+rVV10": {"on_each_member's_sign": {"agree": 3, "disagree": 0}, "on_each_pair's_order": {"agree": 2, "disagree": 0, "too_close_to_tell": 1}, "mean_difference": 0.0233, "mean_absolute_difference_as_percent_of_the_mean_size": 6.9, "mean_absolute_difference_in_changes_between_members_as_percent_of_their_mean_size": 33.3}}}]}